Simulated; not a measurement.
{"formula": "Y2AtCl2", "space_group": "C2/m", "property": "band gap", "method": {"name": "HSE06, without phonons or spin–orbit coupling, but for the values that name the coupling", "program": "dft", "known_error": "In our tests on 150 semiconductors to which it gave 1 to 4 eV, HSE06 missed the measured gap by 0.3 eV on average, and was up to about 1 eV too narrow in ionic ones."}, "notes": ["HSE06's band edges were sought on its k-mesh, at points where the ground state's bands lie at or near their edges, and where its own levels pointed to a narrower gap. So a place that symmetry doesn't fix is usually taken from those bands, and is only rough.", "The change that spin–orbit coupling makes to the gap is from HSE06 made self-consistent with it.", "Coordinates of k are in the reciprocal axes of the conventional cell.", "The remaining notes are on the crystal's structure and ground state.", "Nearly all the compounds of At from which the hull is built are copies of like elements' compounds, so a missing competing phase is likelier than usual.", "Spin–orbit coupling, left out unless a result names it, is strong in At. In our r²SCAN tests it raised four astatides' formation energies by 0.2 eV per At atom, lowered KAtF₄'s by as much, and narrowed the astatides' gaps by up to 0.9 eV."], "structure": {"cell": {"a": 15.249, "b": 3.968, "c": 10.769, "beta": 116.59}, "sites": [["Y", "4i", 0.0917, 0, 0.4567], ["Y", "4i", 0.3718, 0, 0.2291], ["At", "4i", 0.1376, 0, 0.0158], ["Cl", "4i", 0.2747, 0, 0.3907], ["Cl", "4i", 0.4406, 0, 0.7345]], "relaxed_in": "r²SCAN+rVV10", "starting_structure": "a guess, made by putting other elements into another crystal's structure, with its cell estimated from like compounds, by learned potentials and a fit to DFT's volumes"}, "values": {"band_gap_eV": 1.12, "gap_type": "indirect", "valence_top_at": "zone-boundary point k = (1, 0, 0)", "conduction_bottom_at": "near k = (1, 0.42, 0)", "least_direct_gap_eV": 1.28, "least_direct_gap_at": "zone-boundary point k = (1, 0, 0)", "band_gap_with_spin_orbit_eV": 1.09, "least_direct_gap_with_spin_orbit_eV": 1.26}, "ground_state": {"method": "r²SCAN+rVV10", "program": "dft", "energy_above_hull_meV_per_atom": 4, "band_gap_eV": 0.82, "band_gap_with_spin_orbit_eV": 0.8, "magnetic_order": "none"}, "notes_on_the_results": {"notes": ["The coupling changes the ground state's gap by at most a third, and on average narrows its direct gaps by under a third of the least one, so the bands are taken not to be inverted by it."]}, "run_times": {"this_property": ["HSE06 single point with band energies, 3 runs (10 atoms): from 30 s (24 k-points, bands at 9 k-points) to 41 s (54 k-points, bands at 10 k-points) on 16 vCPUs (Intel Xeon), summing to 1.7 min.", "HSE06+SOC single point with band energies (10 atoms, 36 k-points, bands at 1 k-point): 4.6 min on 32 vCPUs (Intel Xeon).", "Together these used 2.9 vCPU-hours."]}}